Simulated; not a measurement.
{"formula": "K3PbIrO6", "space_group": "R-3c", "property": "a calculation that gave no result", "of": {"calculation": "magnetocrystalline anisotropy", "settings": {"functional": "r2SCAN", "self-consistent": false}}, "method": {"name": "magnetocrystalline anisotropy, for the crystal as relaxed in r²SCAN", "program": "dft"}, "notes": ["The remaining notes are on the crystal's structure and ground state.", "The ground state's two gaps alone don't show whether spin–orbit coupling has inverted the bands.", "With spin–orbit coupling a gap in r²SCAN is usually too narrow, unless the bands are inverted, so it needn't be nearer the real one than the gap without.", "The magnetic orders were compared without spin–orbit coupling, which is strong on Ir, and can change which is lowest.", "r²SCAN can choose the wrong magnetic order, or give one to a crystal that really has none."], "caution": "The crystal's structure or ground state is in some doubt; see the notes after the results.", "structure": {"cell": {"a": 10.289, "c": 11.745}, "sites": [["K", "18e", 0.361, 0, 0.25], ["Pb", "6a", 0, 0, 0.25], ["Ir", "6b", 0, 0, 0], ["O", "36f", 0.016, 0.155, 0.395]], "relaxed_in": "r²SCAN", "starting_structure": "a guess, made by putting other elements into another crystal's structure, and relaxing or resizing it with learned potentials"}, "ground_state": {"method": "r²SCAN", "program": "dft", "energy_above_hull_meV_per_atom": 0, "magnetic_order": "antiferromagnetic"}, "notes_on_the_results": {"notes": ["The anisotropy is not settled, since the spins' response to spin–orbit coupling could not be solved in second variation. Self-consistent runs, which don't need that response, weren't made.", "The remaining notes are on the crystal's structure and ground state.", "Without a U, the gap in r²SCAN of a compound with moments on an open d shell can be several times too narrow."]}, "run_times": {"this_calculation": ["r²SCAN single point with force-theorem magnetic anisotropy, stopped by an error (22 atoms, 54 k-points, spin-polarised): 66 s on 16 vCPUs (Intel Xeon).", "r²SCAN single point (22 atoms, 54 k-points, spin-polarised): 9 s on 16 vCPUs (AMD EPYC).", "pymatgen, Ewald sums of magnetic dipoles: 1 s on 4 vCPUs (AMD EPYC).", "Together these used 20 vCPU-minutes."]}}